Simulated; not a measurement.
{"reaction": "NH3 + cyclo[CH2SiH2CH2SiH2] → CH3SiH2CH2SiH2NH2", "site": "cyclo[CH2SiH2CH2SiH2] stands for a carbosilane ring of two Si. The surface is a low-k SiOCH.", "what": "Exchange, which opens the ring. It breaks H–N and Si–C, and makes H–C and Si–N.", "about": "In area-selective deposition, unwanted growth often starts at a few sites or flaws of the surface that should stay bare. This is one first reaction at such a site, of a precursor, a fragment of one, an inhibitor, a co-reactant or a by-product. The second reactant is a small molecule that stands for one site of a surface, and its other groups only cap the bonds that would go on into the solid. It's free in the gas, so it lacks the solid's stiffness, crowding and neighbouring sites, and a cap that bends round and binds can set a value or a trend. Each molecule is taken as a monomer, though some dimerise, as many of Al's do. The entropies and rates are those of two free molecules, so they don't give a chance of sticking to a surface. The reaction was listed by rule, so the same pair may react faster in another way, and its molecules may never have been made. A complex may be held by a cap, and needn't be the lowest. Formulas show which atoms were joined at the start, and no multiple bonds.", "method": {"program": "PySCF 2.15.1, in Gaussian basis sets with density fitting. Elements beyond Kr have scalar-relativistic core potentials, and lighter ones no relativity.", "search": "The learned potential OrbMol-v2 searched each molecule's shapes, conformers and spins. It sought the path from random guesses with the bonds half made, and by drawing the free molecules together, and followed each saddle down on both sides. Isomers of one complex are taken to interconvert freely.", "structures": "The lowest few forms of each molecule and the lowest path's saddles were relaxed in ωB97X-D3(BJ), in def2-TZVP with def2-SVP on C and H. So were that path's intermediates, and the reactants' complex and the deepest one where the potential binds them by over 34 kJ/mol, in one whole spin. That functional also gave the harmonic vibrations (by finite differences), the dipoles, the Mayer bond orders and the Hirshfeld charges, whose free atoms are spherical, spin-restricted Hartree–Fock ones.", "energies": "Single points on those structures in def2-TZVPD, with no counterpoise correction. ωB97M-V is the main method, and each molecule has the spin that is lowest in it. Open shells are unrestricted, and so is a singlet saddle, pair's complex or molecule with a partly filled d shell, where ωB97X-D3(BJ) finds that lower. Those states were tested for stability only in that functional, from which the others start. The d⁰ molecules of Cr, Ru and Os were tested too, unless a doubt says otherwise, but are taken as open shells only where all four functionals prefer that by 8 kJ/mol or more, since exact exchange favours it. Other singlet molecules are restricted and untested. r²SCAN has no exact exchange, and usually puts barriers too low. Spin–orbit coupling is left out, but for the levels of free O, OH and halogen atoms, which are from separate first-order PBE0 runs in our DFT code.", "CCSD(T)": "On restricted Hartree–Fock orbitals with a frozen core, in def2-TZVPP, plus MP2's change on going to def2-QZVPP. It isn't extrapolated to a complete basis. Transition metals' outer s and p shells, and the d shells of Ga to Br and In to I, are correlated in these valence bases with no counterpoise correction, which overbinds their saddles and complexes (by up to 26 kJ/mol, or 39%, in a few tests in MP2).", "thermal_terms": "Ideal gases at 1 bar, of rigid rotors with unscaled harmonic vibrations, each in one conformer. The entropy of modes under about 100 cm⁻¹ is damped by Grimme's formula. All the methods share these terms.", "rates": "Transition-state theory from the free reactants over each saddle, with Eckart's tunnelling. That is in series with their meeting, as hard spheres 5 Å across, and with the products' parting, by detailed balance with such a meeting (or for a single product, with its falling apart at kT/h). They're forward rates, in the limit of high pressure, with any complex in a steady state. An error of 10 kJ/mol changes one eightfold at 300 °C. The shared entropies' error can be tenfold too, and isn't in the spread."}, "known_errors": ["Against measurements on small molecules, ωB97M-V missed three of our five marks. Its reaction enthalpies are off by 7 kJ/mol on average (8%) in 27 cases with no transition metal, which passed, and by 20 (24%) in 14 with one, which missed. Its 16 rates of abstraction are off threefold on average, which passed. Its 12 other rates are off twentyfold, and their changes between like cases by 106%, which missed. The worst are its only two of transition metals: Ti(NMe2)4 with NH3 is ten million times too slow, for no known reason, and Fe(CO)4 with H2, which changes spin, 20,000 times too fast. Its 20 activation energies are off by 7 kJ/mol (42%), which missed. In that order CCSD(T), which lacks that Ti case, is off by 6%, 16%, elevenfold, eightfold and 21%. Four more cases have no calculated rate. Nearly all the rates are of silanes and germanes, and none is of Mo, W, Ru, Rh or Ir, nor of an exchange between centres, a silylation, an addition to an oxo or a transfer of O.", "In 47 random cases with a rate, most of them small, a separate search from other random starts gave one over ten times higher in 1 (2%), by 300,000 times, and over ten times lower in 2.", "DFT refines only the potential's lowest saddle for a stage, unless that fails. ", "No site's model was checked against a measurement on a surface. So a small difference between two sites may be chance."], "molecules": {"NH3": {"spin": "singlet", "reacting_bonds": ["H–N 1.01 Å, order 1.00"], "dipole_D": 1.7, "symmetry_number": 3}, "cyclo[CH2SiH2CH2SiH2]": {"spin": "singlet", "reacting_bonds": ["Si–C 1.89 Å, order 1.03"], "charges_e": ["Si +0.34"], "dipole_D": 0.4, "symmetry_number": 2}, "CH3SiH2CH2SiH2NH2": {"spin": "singlet", "reacting_bonds": ["H–C 1.10 Å, order 0.94", "Si–N 1.73 Å, order 1.13"], "charges_e": ["Si +0.36"], "dipole_D": 0.89, "symmetry_number": 1}}, "the_parted_bond_in_the_product": "H–N 4.54 Å, order 0.00", "reaction_enthalpy_at_298_K_kJ_mol": {"ωB97M-V": -130.4, "PW6B95-D3(BJ)": -123.5, "PBE0-D3(BJ)": -125.5, "r²SCAN-D4": -130.2, "CCSD(T)": -129.9, "range": "6.9 kJ/mol, 5% of their mean size", "signs": "agree"}, "of_which_zero_point_kJ_mol": 7.8, "reaction_entropy_at_298_K_J_mol_K": -114.7, "ωB97M-V_reaction_free_energy_at_1_bar_kJ_mol": {"100 °C": -87.2, "200 °C": -75.4, "300 °C": -63.6, "400 °C": -52.0}, "paths": [{"whole_spin": "singlet", "tries": 128, "path": "The lowest found. A lower one may exist.", "stages": [{"imaginary_mode_cm-1": "414i", "enthalpy_over_the_free_reactants_at_298_K_kJ_mol": {"ωB97M-V": 129.5, "PW6B95-D3(BJ)": 129.7, "PBE0-D3(BJ)": 121.7, "r²SCAN-D4": 122.7, "CCSD(T)": 133.9, "range": "12.2 kJ/mol, 10% of their mean size", "signs": "agree"}, "of_which_zero_point_kJ_mol": 4.9, "entropy_at_298_K_J_mol_K": -144.7, "parting": ["H–N 1.07 Å, order 0.78", "Si–C 2.56 Å, order 0.42"], "forming": ["H–C 1.89 Å, order 0.25", "Si–N 1.90 Å, order 0.70"], "charge_on_the_first_reactants_atoms_e": 0.32, "structure_Å": "N 0.00 0.00 0.00; H 0.22 0.58 -0.87; H 0.35 -0.94 -0.14; H -0.97 -0.04 0.31; C 3.00 0.74 0.93; H 3.51 1.67 1.22; H 3.35 -0.08 1.58; Si 3.11 0.55 -0.94; H 4.51 0.72 -1.44; H 2.75 -0.88 -1.25; C 1.71 1.62 -1.39; H 1.31 1.51 -2.41; H 1.91 2.69 -1.21; Si 1.17 1.07 1.05; H 0.62 2.44 1.10; H 0.70 0.47 2.35"}]}], "rates": {"°C": [100, 200, 300, 400], "log10_rate_constant_cm3_per_molecule_and_s": {"ωB97M-V": [-32.0, -28.0, -25.4, -23.5], "PW6B95-D3(BJ)": [-32.1, -28.1, -25.4, -23.5], "PBE0-D3(BJ)": [-30.9, -27.2, -24.7, -22.9], "r²SCAN-D4": [-31.1, -27.3, -24.8, -23.0], "CCSD(T)": [-32.7, -28.5, -25.8, -23.8], "range": [1.8, 1.3, 1.1, 0.9]}, "ωB97M-V_log10_chance_per_collision": [-22.8, -18.8, -16.2, -14.4], "ωB97M-V_limited_at_300_°C_by": "a saddle", "ωB97M-V_tunnelling_factor_at_the_highest_saddle": [1.1, 1.1, 1.0, 1.0]}, "run_times": ["search over shapes, conformers and spins, with the learned potential OrbMol-v2, 3 runs (4 to 16 atoms): 12 to 38 s each on 4 vCPUs (AMD EPYC).", "ωB97X-D3(BJ) relaxations and vibrations, and single points in four functionals, in PySCF, 2 runs (4 to 12 atoms): 16 to 348 s each on 4 vCPUs (AMD EPYC).", "ωB97X-D3(BJ) relaxations and vibrations, and single points in four functionals, in PySCF (16 atoms): 400 s on 8 vCPUs (Intel Xeon).", "search for a reaction's path, with the learned potential OrbMol-v2, 2 runs (16 atoms): 250 to 395 s each on 16 vCPUs (AMD EPYC, Intel Xeon).", "ωB97X-D3(BJ) saddle search and vibrations, and single points in four functionals, in PySCF (16 atoms): 410 s on 8 vCPUs (Intel Xeon).", "CCSD(T) in a triple-zeta basis, and MP2 in that and a quadruple-zeta one, in PySCF, 2 runs (16 atoms): 673 to 719 s each on 16 vCPUs (AMD EPYC, Intel Xeon).", "CCSD(T) in a triple-zeta basis, and MP2 in that and a quadruple-zeta one, in PySCF (4 atoms): 8 s on 4 vCPUs (AMD EPYC).", "CCSD(T) in a triple-zeta basis, and MP2 in that and a quadruple-zeta one, in PySCF (12 atoms): 430 s on 8 vCPUs (Intel Xeon)."]}